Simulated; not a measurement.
{"formula": "Co2MnS4", "space_group": "Fd-3m", "property": "magnetic ground state among collinear orders", "method": {"name": "r²SCAN", "program": "dft", "known_error": "On insulators without a U in our tests, it told rightly whether a magnet has a net moment or is an antiferromagnet in 124 of 135, missed measured ordered moments by 0.4 μB on average, and gave an order to 9 of 22 that really have none. Its competing phases and elements may have used one too. Put on one zero, their energies agreed within 0.13 meV per atom in nine of ten, but about one magnetic run in fifty ended in another state."}, "notes": ["The moments are spins alone, and a site's is that within a sphere whose radius is about 0.4 of its atom's shortest bond."], "caution": "Some of these results are doubtful; see the notes after them.", "structure": {"origin_choice": 2, "cell": {"a": 9.64}, "sites": [["Co", "16c", 0, 0, 0], ["Mn", "8b", 0.375, 0.375, 0.375], ["S", "32e", 0.2347, 0.2347, 0.2347]], "relaxed_in": "r²SCAN", "starting_structure": "a guess, made by putting other elements into another crystal's structure, and relaxing or resizing it with learned potentials"}, "values": {"magnetic_order": "antiferromagnetic", "kind_of_order_is_decided_in_this_method": true, "net_moment_μB_per_formula_unit": 0.0, "site_moments_μB": {"Mn": [3.9, -3.9], "S": [0.04, -0.04]}, "list_of_orders": [{"order": "the ground state's order (spins opposed in all of the Mn–Mn pairs at 4.18 Å)", "energy_meV_per_magnetic_atom": -64}, {"order": "spins opposed in half of the Mn–Mn pairs at 4.18 Å", "energy_meV_per_magnetic_atom": -29}, {"order": "spins opposed in 3/4 of the Mn–Mn pairs at 4.18 Å", "energy_meV_per_magnetic_atom": -24}, {"order": "spins opposed in 1/4 of the Mn–Mn pairs at 4.18 Å", "energy_meV_per_magnetic_atom": -19.4}, {"order": "parallel spins", "energy_meV_per_magnetic_atom": 0}]}, "ground_state": {"method": "r²SCAN", "program": "dft", "energy_above_hull_meV_per_atom": 11}, "notes_on_the_results": {"notes": ["By their coarse meshes of k-points, the list's energies can be several meV off.", "Spins are opposed in all of the Mn–Mn pairs at 4.17 Å. The spins form alternating (100) layers, 2.4 Å apart.", "This is the lowest state found from ten collinear starts. The list's distances and energies, per Mn, are from rougher runs with fewer k-points, on the structure relaxed from parallel spins. With the two compared states relaxed and with the full k-points, this state lies 66 meV per Mn below parallel spins.", "Without a U, the gap in r²SCAN of a compound with moments on an open d shell can be several times too narrow."]}}